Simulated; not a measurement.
{"series": "Adsorption of compounds of Zr on fluorinated monoclinic HfO₂(001), with 7.6 bridging F per nm²", "what_changes": "the ligands", "about": "These values are gathered from the members' own records, and the series may have further members that aren't given here. A pair of members is compared in the methods that have both. The methods disagree on it if two put it in opposite orders, each by more than any stated margin, and it's otherwise too close to tell if one is within that margin. Signs are counted likewise. A percentage is null where the mean size is within the margin. Agreement between methods doesn't show that they're right.", "quantities": [{"quantity": "adsorption energy, in eV", "methods_and_checks": ["Plane-wave PAW DFT, with one adsorbate in a periodic slab's cell. A learned potential proposed the poses, r²SCAN+rVV10 relaxed the best, and the other functionals took its lowest structure, which they relaxed again on metals and left as it was elsewhere, so another form may be lower in them. Each value is for the lowest structure found in which the adsorbate stays whole, counted from the clean slab and the free adsorbate, and is negative for binding. A member that reacted in every start, or in effect in its lowest structure, is missing. Reactions weren't searched for and no barrier was calculated, so a member with no remark on a lower product may be only metastable too. Members can also differ in their cell, as each one's coverage shows, and unlike surfaces in their slab's thickness and in how fully they're ended."], "members": [{"member": "ZrCl4", "note": "0.9 per nm²; Zr bonded to the surface's O at 2.08 Å; counted from a metastable form of the clean slab; its class is unchecked against measurements", "r²SCAN+rVV10": -2.52, "rev-vdW-DF2": -2.07, "RPBE-D3": -1.71, "HSE06-D3": -2.68, "ωB97M-V": -2.69}, {"member": "Zr(NMe2)4", "note": "0.9 per nm²; N bonded to the surface's Hf at 2.23 Å; counted from a metastable form of the clean slab; its class is unchecked against measurements", "r²SCAN+rVV10": -3.63, "rev-vdW-DF2": -2.88, "RPBE-D3": -2.65, "HSE06-D3": -3.58, "ωB97M-V": -3.91}, {"member": "ZrCp(NMe2)3", "note": "0.9 per nm²; N bonded to the surface's Hf at 2.23 Å; counted from a metastable form of the clean slab; its class is unchecked against measurements", "r²SCAN+rVV10": -2.54, "rev-vdW-DF2": -1.86, "RPBE-D3": -1.63, "HSE06-D3": -2.54, "ωB97M-V": -2.88}], "agreement": {"margin": 0.05, "all methods": {"on_each_member's_sign": {"agree": 3, "disagree": 0}, "on_each_pair's_order": {"agree": 2, "disagree": 1}}, "rev-vdW-DF2 against r²SCAN+rVV10": {"on_each_member's_sign": {"agree": 3, "disagree": 0}, "on_each_pair's_order": {"agree": 2, "disagree": 0, "too_close_to_tell": 1}, "mean_difference": 0.627, "mean_absolute_difference_as_percent_of_the_mean_size": 21.6, "mean_absolute_difference_in_changes_between_members_as_percent_of_their_mean_size": 27.0}, "RPBE-D3 against r²SCAN+rVV10": {"on_each_member's_sign": {"agree": 3, "disagree": 0}, "on_each_pair's_order": {"agree": 2, "disagree": 0, "too_close_to_tell": 1}, "mean_difference": 0.9, "mean_absolute_difference_as_percent_of_the_mean_size": 31.1, "mean_absolute_difference_in_changes_between_members_as_percent_of_their_mean_size": 15.3}, "HSE06-D3 against r²SCAN+rVV10": {"on_each_member's_sign": {"agree": 3, "disagree": 0}, "on_each_pair's_order": {"agree": 2, "disagree": 0, "too_close_to_tell": 1}, "mean_difference": -0.0367, "mean_absolute_difference_as_percent_of_the_mean_size": 2.4, "mean_absolute_difference_in_changes_between_members_as_percent_of_their_mean_size": 18.9}, "ωB97M-V against r²SCAN+rVV10": {"on_each_member's_sign": {"agree": 3, "disagree": 0}, "on_each_pair's_order": {"agree": 2, "disagree": 0, "too_close_to_tell": 1}, "mean_difference": -0.263, "mean_absolute_difference_as_percent_of_the_mean_size": 9.1, "mean_absolute_difference_in_changes_between_members_as_percent_of_their_mean_size": 15.3}}}]}